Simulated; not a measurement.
{"material": "amorphous Si₅₃Mg₃₃Al₁₄ oxide", "family": "silicate, aluminate and oxynitride glasses", "design": {"Al": 14, "Mg": 33, "Sr": 0, "La": 0, "Y": 0, "Sc": 0, "Ta": 0, "Ti": 0, "nitrogen": 0}, "nominal_atomic_percent": {"Si": 20.39, "Mg": 12.69, "Al": 5.38, "O": 61.54}, "method": "One small cell of this glass, which a learned potential quenched from the melt. r²SCAN in the DFT code relaxed the atoms without spin, in a cell whose volume the potential had set, and HSE06 was run on the result. A gap lies between a cell's highest filled and lowest empty levels at Γ, so tail and defect states count. The formation energy is from the elements' crystals and O₂ and N₂ molecules, with no correction. The quench is many orders of magnitude faster than any real melt's, and the glass has no hydrogen or pores, so a deposited film may be denser or lighter. This composition may crystallise or unmix when it is really melted.", "check_against_measurements": "None of these values has been checked against measurements.", "atoms_in_the_cell": {"Al": 4, "Mg": 10, "O": 48, "Si": 16}, "shows_crystalline_order": false, "formation_energy_ev_per_atom": -2.944, "r2scan_gap_ev": 4.392, "hse06_gap_ev": 5.473, "relaxation": {"converged": true, "steps": 6, "energy_change_ev": -0.079, "largest_force_left_ev_per_angstrom": 0.044}, "structure_from_the_learned_potential": {"cubic_cell_side_angstrom": 10.097, "positions_angstrom": {"Al": [[7.298, 5.622, 2.226], [9.051, 2.671, 0.033], [4.876, 8.112, 1.896], [4.746, 9.439, 9.092]], "Mg": [[8.657, 8.553, 6.959], [2.29, 2.569, 7.146], [3.602, 5.255, 5.98], [10.007, 8.123, 9.922], [2.745, 9.701, 7.155], [6.528, 3.647, 5.033], [1.859, 8.266, 2.754], [1.133, 5.314, 7.834], [0.596, 0.374, 5.139], [7.809, 3.268, 7.632]], "O": [[0.811, 1.105, 9.825], [3.395, 4.367, 2.292], [9.904, 4.842, 4.494], [4.426, 8.478, 7.574], [0.95, 7.297, 4.053], [3.841, 2.022, 3.551], [4.982, 3.679, 9.312], [7.82, 6.447, 4.306], [6.111, 2.532, 1.47], [3.427, 7.092, 2.115], [8.7, 10.092, 5.636], [4.429, 9.52, 2.856], [6.093, 7.035, 2.741], [2.968, 9.826, 9.202], [6.148, 5.145, 1.014], [0.232, 6.341, 9.299], [0.662, 3.745, 6.721], [5.297, 8.541, 0.317], [2.073, 6.363, 6.397], [7.9, 4.632, 6.194], [5.435, 7.171, 5.409], [2.981, 4.29, 7.789], [8.818, 6.005, 1.398], [2.048, 10.048, 3.729], [7.398, 4.036, 3.163], [8.999, 1.892, 8.484], [2.31, 3.902, 4.731], [0.13, 3.934, 0.091], [3.403, 5.661, 9.992], [9.565, 9.346, 8.509], [5.639, 0.713, 8.492], [7.193, 1.594, 3.887], [6.2, 2.672, 6.722], [6.04, 0.285, 5.874], [1.252, 8.928, 0.965], [9.599, 6.833, 6.221], [2.819, 0.983, 1.431], [1.143, 0.984, 7.24], [7.031, 7.667, 7.42], [8.647, 2.067, 1.615], [7.048, 8.984, 4.025], [4.739, 4.316, 4.624], [7.562, 3.543, 9.572], [0.301, 2.177, 4.57], [4.898, 5.897, 7.642], [3.768, 1.338, 6.757], [1.321, 5.789, 1.521], [1.258, 8.831, 6.197]], "Si": [[0.046, 0.758, 8.386], [1.995, 0.144, 0.346], [0.022, 5.456, 0.585], [6.177, 3.714, 0.314], [6.545, 7.484, 4.247], [5.383, 1.296, 7.001], [2.93, 5.689, 1.463], [0.683, 3.597, 5.093], [7.4, 2.508, 2.513], [3.596, 3.606, 3.718], [1.068, 7.354, 5.62], [7.301, 0.256, 4.871], [4.122, 4.915, 8.754], [8.81, 5.642, 5.354], [3.312, 0.593, 2.958], [5.519, 7.376, 7.087]]}}, "structure_relaxed_by_dft": {"cubic_cell_side_angstrom": 10.097, "positions_angstrom": {"Al": [[7.303, 5.595, 2.28], [9.062, 2.651, 0.054], [4.88, 8.136, 1.871], [4.749, 9.436, 9.094]], "Mg": [[8.696, 8.574, 6.924], [2.298, 2.567, 7.141], [3.59, 5.264, 5.968], [10.056, 8.134, 9.878], [2.719, 9.693, 7.152], [6.529, 3.635, 5.037], [1.867, 8.261, 2.741], [1.164, 5.306, 7.856], [0.589, 0.393, 5.133], [7.754, 3.277, 7.671]], "O": [[0.802, 1.117, 9.823], [3.4, 4.385, 2.281], [9.872, 4.824, 4.485], [4.43, 8.484, 7.564], [1.041, 7.256, 4.057], [3.801, 2.039, 3.575], [5.015, 3.695, 9.325], [7.77, 6.381, 4.279], [6.12, 2.513, 1.478], [3.43, 7.11, 2.075], [8.702, 0.033, 5.636], [4.422, 9.542, 2.826], [6.078, 7.051, 2.738], [2.969, 9.845, 9.204], [6.148, 5.139, 1.058], [0.21, 6.324, 9.312], [0.689, 3.773, 6.715], [5.325, 8.515, 0.289], [2.072, 6.383, 6.441], [7.876, 4.635, 6.22], [5.39, 7.168, 5.4], [3.024, 4.285, 7.772], [8.812, 5.951, 1.416], [2.049, 10.03, 3.743], [7.404, 3.984, 3.185], [8.991, 1.905, 8.486], [2.311, 3.978, 4.725], [0.142, 3.917, 0.096], [3.393, 5.666, 9.967], [9.569, 9.362, 8.493], [5.639, 0.703, 8.484], [7.178, 1.556, 3.885], [6.171, 2.669, 6.722], [6.024, 0.272, 5.88], [1.255, 8.944, 0.96], [9.586, 6.833, 6.178], [2.81, 0.996, 1.441], [1.125, 1.003, 7.217], [7.045, 7.703, 7.347], [8.666, 2.037, 1.636], [7.079, 8.94, 4.078], [4.744, 4.315, 4.617], [7.575, 3.552, 9.621], [0.348, 2.194, 4.564], [4.93, 5.912, 7.649], [3.758, 1.325, 6.744], [1.325, 5.802, 1.509], [1.193, 8.83, 6.205]], "Si": [[0.045, 0.78, 8.382], [1.993, 0.166, 0.346], [0.016, 5.434, 0.6], [6.186, 3.713, 0.353], [6.515, 7.461, 4.249], [5.369, 1.285, 7.003], [2.935, 5.701, 1.445], [0.692, 3.621, 5.088], [7.405, 2.467, 2.52], [3.583, 3.632, 3.713], [1.067, 7.342, 5.617], [7.288, 0.241, 4.888], [4.15, 4.92, 8.746], [8.787, 5.627, 5.355], [3.294, 0.605, 2.966], [5.53, 7.393, 7.072]]}}, "run_times": ["a learned potential's quench at 7 K/ps in LAMMPS, 4 melts to a run, 4 runs (398 to 403 atoms): 2,911 to 3,661 s each on 4 vCPUs (Intel Xeon).", "a learned potential's quench of 6 small cells in LAMMPS (78 atoms): 218 s on 4 vCPUs (AMD EPYC).", "r²SCAN relaxation, 6 runs (78 atoms): 12 to 69 s each on 16 vCPUs (AMD EPYC, Intel Xeon).", "r²SCAN single point, 6 runs (78 atoms): 5 to 8 s each on 16 vCPUs (AMD EPYC).", "HSE06 single point, 6 runs (78 atoms): 12 to 34 s each on 16 vCPUs (AMD EPYC, Intel Xeon)."]}